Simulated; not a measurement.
{"material": "P-6m2 TaN(11-20) on Pnma SrZnO₂(001)", "family": "metals on semiconductors and insulators", "design": {"substrate": "SrZnO2", "film": "TaN P-6m2", "fit": 1}, "method": "One abrupt interface between two stoichiometric slabs in vacuum, at 0 K, with the film strained to the substrate. Each crystal was relaxed beforehand in r²SCAN+rVV10 in VASP. The learned potential PET-MAD ranked its faces and endings, and with D3 chose the arrangement, and but for a ferromagnet set the film's thinning and inner displacements and each slab's far face, which DFT holds as they are. r²SCAN+rVV10 in our DFT code (PAW, 480 eV, dipole correction) relaxed up to 6 Å on each side of the interface, and the same atoms of each slab alone, for up to three pairs of endings. The values are those of the pair with the highest work of separation less what its two cuts cost in the potential. Band edges are those of the unstrained bulk crystals in HSE06, plus any spin–orbit shift from r²SCAN in VASP, lined up by the atoms' potentials in each slab's middle, and followed to the interface along any field there.", "check_against_measurements": {"summary": "The barriers were compared with published measurements on 249 pairs, whatever face was measured and with a pair's two barriers related by its measured gap, and were 0.45 eV off for electrons and 0.53 for holes (root mean square), with the largest misses on wide gaps. Their differences between two substrates under one metal beat predicting none, though for electrons only narrowly without the gaps of over 5 eV, but those between two metals on one substrate didn't: they were 0.44 eV off against 0.38, though 70% of those measured at 0.2 eV or more had the right sign. The works were compared with those of 62 pairs, mostly from liquid drops on ceramics or glass and then raised by 28% (the median by which the solid metals' calculated surface energies exceed their liquids' measured surface tensions), and were 0.76 J/m² too high on average, most of all on nitrides, SiC and diamond, and their differences were worse than predicting none (1.04 against 0.54 J/m²). The dipole is unchecked. Where two metals' barriers were calculated to differ by 0.65 eV or more, the measured difference was typically a third of that, so a ranking of metals is the calculation's, and may not hold in real contacts. The 25 electron barriers that were calculated at 0.6 eV or less, with 1.5 eV or more for holes, were 0.5 eV too low on average. About a fifth of the library was added after this comparison: most of its magnets, ordered alloys and semimetals, every crystal of over 24 atoms, and those with Pr, Nd or a noble gas. Eleven electron barriers with those metals, seven of them Cr's, were then 0.77 eV off, or 0.43 without Cr on BN, which was 2.2 eV too low. Three more were stopped unfinished.", "properties": {"electron barrier": {"bar": "missed, with an error in a change of substrate of 0.63 eV, against a bar of 0.40 and 1.31 for predicting no change", "least_change_taken_as_resolved": "0.65 eV"}, "hole barrier": {"bar": "missed, with an error in a change of substrate of 0.80 eV, against a bar of 0.40 and 1.71 for predicting no change", "least_change_taken_as_resolved": "0.8 eV"}}, "failed": {"a barrier's change between two metals on one substrate": "an error of 0.44 eV, against a bar of 0.40 and 0.38 for predicting no change", "work of separation": "an error in a change of 1.04 J/m², against a bar of 0.45 and 0.54 for predicting no change"}}, "warnings": ["Nothing tests whether the two crystals would react, or whether this interface could be grown. Other faces, endings or oxygen contents can give very different values."], "caution": "Some of these results are doubtful; see the notes after them.", "substrate": {"formula": "SrZnO2", "space_group": "Pnma", "lattice_lengths_A": [5.791, 3.333, 11.318], "face": "(001)", "cells_in_the_ending": 1, "outer_planes_before_relaxing": "O, SrZn at 1.0 Å, O₂ at 2.4 Å", "hse06_gap_eV": 3.86, "spin_orbit_coupling_included": true, "bare_ionisation_energy_eV": 6.43, "bare_electron_affinity_eV": 2.57}, "film": {"formula": "TaN", "space_group": "P-6m2", "lattice_lengths_A": [2.931, 2.931, 2.881], "face": "(11-20)", "cells_in_the_ending": 1, "outer_planes_before_relaxing": "TaN, TaN at 1.5 Å, TaN at 2.9 Å", "bare_work_function_eV": 4.62}, "fit": "4 cells of TaN(11-20) on 3 of SrZnO₂(001), with [1-101] along [100], in 57.9 Å² and 160 atoms; the film is strained by +0.3% and −1.3% in the plane and +0.4% along its normal", "values": {"electron_barrier_eV": 0.61, "hole_barrier_eV": 3.25, "work_of_separation_J_per_m2": 2.48, "shortest_distance_across_A": 1.89, "interface_dipole_eV": 1.44}, "standard_errors": {}, "definitions": {"electron_barrier_eV": "The substrate's conduction edge less the Fermi level.", "hole_barrier_eV": "The Fermi level less the substrate's valence edge.", "work_of_separation_J_per_m2": "The energy to part the interface into two relaxed slabs, with the film still strained.", "shortest_distance_across_A": "The shortest distance between an atom of the substrate and one of the film.", "interface_dipole_eV": "How far joining raises the film's levels against the substrate's, from where a common vacuum level puts them."}, "search": ["the learned potential PET-MAD, with D3's dispersion, relaxed 32 placings, and has a work of separation of 2.81 J/m² for this one", "SrZnO₂ ends, before relaxing and in one cell of its face, in O, SrZn at 1.0 Å, O₂ at 2.4 Å", "TaN ends, before relaxing and in one cell of its face, in TaN, TaN at 1.5 Å, TaN at 2.9 Å"], "other_endings": [], "bonding": "shortest distance across 1.89 Å (Ta–O, the film's atom first); contacts within 1.17 times their covalent radii and 0.7 Å of both atoms' shortest: Ta–O 5.2 per nm² at 1.89–1.99 Å, N–Zn 1.7 per nm² at 2.11 Å, Ta–Zn 1.7 per nm² at 2.75 Å, N–Sr 1.7 per nm² at 2.89 Å", "structure": {"cell_A": [[0.0, 5.791, 0.0], [-9.999, 0.0, 0.0], [0.0, 0.0, 48.0]], "symbols": "O Zn Sr O O Sr Zn O O Zn Sr O O Sr Zn O O Zn Sr O O Sr Zn O O Zn Sr O O Sr Zn O O Zn Sr O O Sr Zn O O Zn Sr O O Sr Zn O O Zn Sr O O Sr Zn O O Zn Sr O O Sr Zn O O Zn Sr O O Sr Zn O O Zn Sr O O Sr Zn O O Zn Sr O O Sr Zn O O Zn Sr O O Sr Zn O Ta N Ta N Ta N Ta N Ta N Ta N Ta N Ta N Ta N Ta N Ta N Ta N Ta N Ta N Ta N Ta N Ta N Ta N Ta N Ta N Ta N Ta N Ta N Ta N Ta N Ta N Ta N Ta N Ta N Ta N Ta N Ta N", "substrate_atoms": 96, "positions_from_the_learned_potential_A": [[-4.17, 4.41, 7.31], [-5.83, 3.94, 8.01], [-4.17, 0.88, 8.26], [-5.83, 2.44, 9.31], [-5.83, 5.42, 9.63], [-4.17, 3.9, 10.75], [-5.83, 1.1, 10.87], [-4.16, 1.49, 11.85], [-5.83, 4.29, 12.73], [-4.17, 4.61, 13.75], [-5.83, 1.78, 13.76], [-4.17, 0.29, 15.02], [-4.17, 3.19, 15.19], [-5.83, 4.68, 16.45], [-4.17, 1.71, 16.46], [-5.83, 1.39, 17.48], [-4.17, 4.4, 18.39], [-5.83, 4.08, 19.41], [-4.17, 1.11, 19.42], [-5.83, 2.61, 20.68], [-5.83, 5.5, 20.85], [-4.17, 4.01, 22.11], [-5.83, 1.18, 22.12], [-4.17, 1.5, 23.14], [-5.83, 4.55, 23.96], [-4.21, 5.14, 24.88], [-5.88, 2.22, 25.05], [-4.21, 0.76, 26.19], [-4.21, 3.72, 26.5], [-5.86, 5.17, 27.87], [-4.21, 2.21, 27.58], [-5.88, 1.93, 28.52], [-0.83, 4.41, 7.31], [-2.5, 3.94, 8.01], [-0.83, 0.88, 8.26], [-2.5, 2.44, 9.31], [-2.5, 5.42, 9.63], [-0.83, 3.9, 10.75], [-2.5, 1.1, 10.87], [-0.83, 1.49, 11.85], [-2.5, 4.29, 12.73], [-0.83, 4.61, 13.75], [-2.5, 1.78, 13.76], [-0.83, 0.29, 15.02], [-0.83, 3.19, 15.19], [-2.5, 4.68, 16.45], [-0.83, 1.71, 16.46], [-2.5, 1.39, 17.48], [-0.83, 4.4, 18.39], [-2.5, 4.08, 19.41], [-0.83, 1.11, 19.42], [-2.5, 2.61, 20.68], [-2.5, 5.5, 20.85], [-0.83, 4.01, 22.11], [-2.5, 1.18, 22.12], [-0.83, 1.5, 23.14], [-2.49, 4.54, 24.02], [-0.82, 5.48, 24.48], [-2.44, 2.29, 25.18], [-0.83, 0.63, 26.07], [-0.88, 3.3, 27.03], [-2.41, 5.16, 27.4], [-0.24, 2.26, 28.55], [-3.22, 1.22, 28.81], [-7.5, 4.41, 7.31], [-9.16, 3.94, 8.01], [-7.5, 0.88, 8.26], [-9.17, 2.44, 9.31], [-9.17, 5.42, 9.63], [-7.5, 3.9, 10.75], [-9.16, 1.1, 10.87], [-7.5, 1.49, 11.85], [-9.17, 4.29, 12.73], [-7.5, 4.61, 13.75], [-9.17, 1.78, 13.76], [-7.5, 0.29, 15.02], [-7.5, 3.19, 15.19], [-9.17, 4.68, 16.45], [-7.5, 1.71, 16.46], [-9.17, 1.39, 17.48], [-7.5, 4.4, 18.39], [-9.17, 4.08, 19.41], [-7.5, 1.11, 19.42], [-9.17, 2.61, 20.68], [-9.17, 5.5, 20.85], [-7.5, 4.01, 22.11], [-9.17, 1.18, 22.12], [-7.5, 1.5, 23.14], [-9.16, 4.53, 24.03], [-7.44, 5.12, 24.96], [-9.19, 2.27, 25.21], [-7.5, 0.77, 26.34], [-7.42, 3.68, 26.43], [-9.2, 5.12, 27.39], [-7.73, 2.36, 27.9], [-0.7, 0.3, 29.02], [-9.57, 1.24, 40.69], [-1.55, 0.69, 40.64], [-0.75, 4.97, 39.36], [-0.34, 2.78, 39.33], [-9.51, 1.34, 37.84], [-1.59, 0.61, 37.82], [-0.76, 4.96, 36.38], [-0.34, 2.8, 36.38], [-9.51, 1.34, 34.91], [-1.59, 0.62, 34.92], [-0.76, 4.95, 33.46], [-0.35, 2.79, 33.47], [-9.5, 1.34, 32.0], [-1.59, 0.61, 31.98], [-0.73, 4.93, 30.55], [-0.37, 2.81, 30.63], [-2.07, 2.69, 40.69], [-4.05, 2.13, 40.64], [-3.25, 0.62, 39.36], [-2.84, 4.23, 39.33], [-2.01, 2.79, 37.84], [-4.09, 2.06, 37.82], [-3.26, 0.62, 36.38], [-2.84, 4.24, 36.38], [-2.01, 2.79, 34.9], [-4.09, 2.07, 34.91], [-3.26, 0.61, 33.46], [-2.85, 4.23, 33.45], [-2.01, 2.81, 31.95], [-4.12, 2.05, 31.93], [-3.28, 0.56, 30.56], [-2.77, 4.34, 30.6], [-4.57, 4.13, 40.69], [-6.55, 3.58, 40.64], [-5.75, 2.07, 39.36], [-5.34, 5.68, 39.33], [-4.51, 4.23, 37.84], [-6.59, 3.51, 37.82], [-5.76, 2.06, 36.38], [-5.34, 5.69, 36.38], [-4.51, 4.23, 34.89], [-6.59, 3.52, 34.91], [-5.76, 2.06, 33.44], [-5.34, 5.67, 33.44], [-4.51, 4.22, 31.9], [-6.62, 3.48, 31.92], [-5.87, 1.98, 30.48], [-5.28, 5.73, 30.59], [-7.07, 5.58, 40.69], [-9.05, 5.03, 40.64], [-8.25, 3.52, 39.36], [-7.84, 1.34, 39.33], [-7.01, 5.68, 37.84], [-9.09, 4.96, 37.82], [-8.26, 3.51, 36.38], [-7.84, 1.35, 36.38], [-7.0, 5.68, 34.9], [-9.09, 4.96, 34.91], [-8.25, 3.51, 33.45], [-7.84, 1.33, 33.47], [-7.01, 5.67, 31.9], [-9.09, 4.91, 31.96], [-8.35, 3.38, 30.54], [-7.84, 1.37, 30.68]], "relaxed_positions_A": [[-4.17, 4.41, 7.31], [-5.83, 3.94, 8.01], [-4.17, 0.88, 8.26], [-5.83, 2.44, 9.31], [-5.83, 5.42, 9.63], [-4.17, 3.9, 10.75], [-5.83, 1.1, 10.87], [-4.16, 1.49, 11.85], [-5.83, 4.29, 12.73], [-4.17, 4.61, 13.75], [-5.83, 1.78, 13.76], [-4.17, 0.29, 15.02], [-4.17, 3.19, 15.19], [-5.83, 4.68, 16.45], [-4.17, 1.71, 16.46], [-5.83, 1.39, 17.48], [-4.17, 4.4, 18.39], [-5.83, 4.08, 19.41], [-4.17, 1.11, 19.42], [-5.83, 2.61, 20.68], [-5.83, 5.5, 20.85], [-4.17, 4.01, 22.11], [-5.83, 1.18, 22.12], [-4.17, 1.5, 23.14], [-5.83, 4.54, 23.94], [-4.21, 5.15, 24.87], [-5.89, 2.22, 25.08], [-4.17, 0.78, 26.17], [-4.18, 3.74, 26.46], [-5.83, 5.25, 27.81], [-4.2, 2.26, 27.6], [-5.89, 1.86, 28.47], [-0.83, 4.41, 7.31], [-2.5, 3.94, 8.01], [-0.83, 0.88, 8.26], [-2.5, 2.44, 9.31], [-2.5, 5.42, 9.63], [-0.83, 3.9, 10.75], [-2.5, 1.1, 10.87], [-0.83, 1.49, 11.85], [-2.5, 4.29, 12.73], [-0.83, 4.61, 13.75], [-2.5, 1.78, 13.76], [-0.83, 0.29, 15.02], [-0.83, 3.19, 15.19], [-2.5, 4.68, 16.45], [-0.83, 1.71, 16.46], [-2.5, 1.39, 17.48], [-0.83, 4.4, 18.39], [-2.5, 4.08, 19.41], [-0.83, 1.11, 19.42], [-2.5, 2.61, 20.68], [-2.5, 5.5, 20.85], [-0.83, 4.01, 22.11], [-2.5, 1.18, 22.12], [-0.83, 1.5, 23.14], [-2.48, 4.54, 23.97], [-0.81, 5.47, 24.49], [-2.43, 2.3, 25.19], [-0.83, 0.63, 26.08], [-0.86, 3.34, 27.04], [-2.41, 5.19, 27.43], [-0.3, 2.3, 28.61], [-3.27, 1.27, 28.85], [-7.5, 4.41, 7.31], [-9.16, 3.94, 8.01], [-7.5, 0.88, 8.26], [-9.17, 2.44, 9.31], [-9.17, 5.42, 9.63], [-7.5, 3.9, 10.75], [-9.16, 1.1, 10.87], [-7.5, 1.49, 11.85], [-9.17, 4.29, 12.73], [-7.5, 4.61, 13.75], [-9.17, 1.78, 13.76], [-7.5, 0.29, 15.02], [-7.5, 3.19, 15.19], [-9.17, 4.68, 16.45], [-7.5, 1.71, 16.46], [-9.17, 1.39, 17.48], [-7.5, 4.4, 18.39], [-9.17, 4.08, 19.41], [-7.5, 1.11, 19.42], [-9.17, 2.61, 20.68], [-9.17, 5.5, 20.85], [-7.5, 4.01, 22.11], [-9.17, 1.18, 22.12], [-7.5, 1.5, 23.14], [-9.17, 4.52, 23.97], [-7.46, 5.11, 24.94], [-9.18, 2.29, 25.27], [-7.5, 0.74, 26.26], [-7.43, 3.69, 26.43], [-9.19, 5.19, 27.46], [-7.71, 2.55, 28.03], [-0.76, 0.34, 29.1], [-9.58, 1.18, 40.73], [-1.56, 0.63, 40.68], [-0.76, 4.91, 39.4], [-0.36, 2.72, 39.37], [-9.52, 1.28, 37.88], [-1.61, 0.55, 37.86], [-0.77, 4.9, 36.42], [-0.35, 2.73, 36.41], [-9.52, 1.28, 34.95], [-1.6, 0.56, 34.95], [-0.77, 4.9, 33.49], [-0.36, 2.72, 33.49], [-9.51, 1.29, 32.03], [-1.58, 0.57, 32.01], [-0.71, 4.87, 30.58], [-0.38, 2.79, 30.67], [-2.08, 2.63, 40.73], [-4.06, 2.07, 40.68], [-3.26, 0.56, 39.4], [-2.86, 4.17, 39.37], [-2.02, 2.72, 37.88], [-4.11, 2.0, 37.86], [-3.27, 0.56, 36.42], [-2.85, 4.18, 36.41], [-2.02, 2.73, 34.94], [-4.11, 2.01, 34.94], [-3.27, 0.56, 33.48], [-2.86, 4.17, 33.47], [-2.02, 2.76, 31.98], [-4.11, 2.01, 31.94], [-3.24, 0.52, 30.59], [-2.77, 4.3, 30.6], [-4.58, 4.07, 40.73], [-6.56, 3.52, 40.68], [-5.76, 2.01, 39.4], [-5.36, 5.62, 39.37], [-4.52, 4.17, 37.88], [-6.61, 3.45, 37.86], [-5.77, 2.0, 36.42], [-5.35, 5.63, 36.41], [-4.52, 4.18, 34.92], [-6.6, 3.45, 34.94], [-5.77, 2.0, 33.46], [-5.35, 5.62, 33.46], [-4.52, 4.19, 31.93], [-6.6, 3.44, 31.96], [-5.85, 1.97, 30.46], [-5.27, 5.72, 30.61], [-7.08, 5.52, 40.73], [-9.06, 4.97, 40.68], [-8.26, 3.46, 39.4], [-7.86, 1.27, 39.37], [-7.02, 5.62, 37.88], [-9.11, 4.9, 37.86], [-8.27, 3.45, 36.42], [-7.85, 1.29, 36.41], [-7.01, 5.63, 34.93], [-9.1, 4.9, 34.95], [-8.26, 3.46, 33.48], [-7.85, 1.27, 33.48], [-7.0, 5.63, 31.93], [-9.1, 4.9, 32.01], [-8.35, 3.33, 30.59], [-7.82, 1.3, 30.7]], "largest_force_eV_per_A": 0.062}, "notes_on_the_results": {"known_limit": "The crystals have begun to react or mix, which the values include, where atoms have lost at least half of their shortest bonds to their own crystal and are bonded to the other: 1 Zn of SrZnO₂ (from O to N), 2 O of SrZnO₂ (from Zn to Ta) and 1 Zn of SrZnO₂ (from O to Ta). Against measurements of liquid metals on crystals with a gap, this method's works of separation did worse than predicting no change. They are those of ideal, clean faces, and can be many times the measured ones, above all on diamond, SiC and nitrides.", "warnings": ["The interface has rearranged, moving an atom of O in SrZnO₂ by 1.9 Å. The work includes that, and another search could end elsewhere."]}, "run_times": ["structure search with the learned potential PET-MAD and D3 (160 atoms): 255 s on 16 vCPUs (AMD EPYC).", "r²SCAN+rVV10 potentials and edges of a bulk crystal in our DFT code (16 atoms): 10 s on 16 vCPUs (Intel Xeon).", "HSE06 band edges of a bulk crystal in our DFT code (16 atoms): 8 s on 16 vCPUs (AMD EPYC).", "r²SCAN+rVV10 relaxation of a slab in our DFT code, 3 runs (64 to 160 atoms): 85 to 536 s each on 16 vCPUs (AMD EPYC, Intel Xeon).", "r²SCAN+rVV10 single point of a slab in our DFT code (160 atoms): 395 s on 60 vCPUs (AMD EPYC).", "r²SCAN+rVV10 single point of a slab in our DFT code, 2 runs (64 to 96 atoms): 57 to 101 s each on 16 vCPUs (AMD EPYC)."]}